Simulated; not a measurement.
{"material": "P6₃/mmc AuSn(0001) on Fm-3m LaN(100)", "family": "metals on semiconductors and insulators", "design": {"substrate": "LaN", "film": "AuSn", "fit": 1}, "method": "One abrupt interface between two stoichiometric slabs in vacuum, at 0 K, with the film strained to the substrate. Indices are on the axes of each space group's standard setting. Each crystal was relaxed beforehand in r²SCAN+rVV10 in VASP. The learned potential PET-MAD ranked its faces and endings, and with D3 chose the arrangement, and but for magnetic metals and some other magnets set the film's thinning and inner displacements and each slab's far face, which DFT holds as they are. r²SCAN+rVV10 in our DFT code (PAW, 480 eV, dipole correction) relaxed up to 6 Å on each side of the interface, and the same atoms of each slab alone, for up to three pairs of endings. The values are those of the pair with the highest work of separation less the cost of its two cuts, which is the potential's. That pair's bare film is then compared, by its shape, with a table, made once beforehand, of the substrates that this library's calculations relaxed for the same cut of its face. Here the most like of them lies clearly above the lowest in a cell that tiles this one, of those with no more paired anions. So the film is also started from that lowest slab, strained to fit, and relaxed and run in the same way as the search's. It ends 0.36 J/m² lower, so the work of separation, the film's bare levels and the dipole are that film's. Band edges are those of the unstrained bulk crystals in HSE06, plus any spin–orbit shift, lined up by the atoms' potentials in each slab's middle, and followed to the interface along any field there. The spin–orbit shifts of LaN are HSE06's own, on that build. They're how far the whole zone's edges move, against the mean potential, when the coupling is turned on.", "check_against_measurements": {"summary": "The barriers were compared with published measurements on 249 pairs, whatever face was measured and with a pair's two barriers related by its measured gap, and were 0.45 eV off for electrons and 0.53 for holes (root mean square), with the largest misses on wide gaps. Their differences between two substrates under one metal beat predicting none, though for electrons only narrowly without the gaps of over 5 eV, but those between two metals on one substrate didn't: they were 0.44 eV off against 0.38, though 70% of those measured at 0.2 eV or more had the right sign. The works were compared with those of 62 pairs, mostly from liquid drops on ceramics or glass and then raised by 28% (the median by which the solid metals' calculated surface energies exceed their liquids' measured surface tensions), and were 0.76 J/m² too high on average, most of all on nitrides, SiC and diamond, and their differences were worse than predicting none (1.04 against 0.54 J/m²). The dipole is unchecked. Where two metals' barriers were calculated to differ by 0.65 eV or more, the measured difference was typically a third of that, so a ranking of metals is the calculation's, and may not hold in real contacts. The 25 electron barriers that were calculated at 0.6 eV or less, with 1.5 eV or more for holes, were 0.5 eV too low on average. About a fifth of the library was added after this comparison: most of its magnets, ordered alloys and semimetals, every crystal of over 24 atoms, and those with Pr, Nd or a noble gas. Eleven electron barriers with those metals, seven of them Cr's, were then 0.77 eV off, or 0.43 without Cr on BN, which was 2.2 eV too low. Three more were stopped unfinished.", "properties": {"electron barrier": {"bar": "missed, with an error in a change of substrate of 0.63 eV, against a bar of 0.40 and 1.31 for predicting no change", "least_change_taken_as_resolved": "0.65 eV"}, "hole barrier": {"bar": "missed, with an error in a change of substrate of 0.80 eV, against a bar of 0.40 and 1.71 for predicting no change", "least_change_taken_as_resolved": "0.8 eV"}}, "failed": {"a barrier's change between two metals on one substrate": "an error of 0.44 eV, against a bar of 0.40 and 0.38 for predicting no change", "work of separation": "an error in a change of 1.04 J/m², against a bar of 0.45 and 0.54 for predicting no change"}}, "known_limit": "Against measurements of liquid metals on crystals with a gap, this method's works of separation did worse than predicting no change. They are those of ideal, clean faces, and can be many times the measured ones, above all on diamond, SiC and nitrides. Our DFT code often warns that a k-mesh, which is shifted off Γ, lacks the crystal's symmetry. For 107 bulk crystals with that warning, the HSE06 gaps were within 0.1 eV of VASP's. Its effect on the slabs is untested.", "warnings": ["Nothing tests how far the two crystals would react in time, or whether this interface could be grown. Other faces, endings or oxygen contents can give very different values."], "caution": "Some of these results are doubtful; see the notes after them.", "substrate": {"formula": "LaN", "space_group": "Fm-3m", "lattice_lengths_A": [5.29, 5.29, 5.29], "face": "(100)", "cells_in_the_ending": 1, "outer_planes_before_relaxing": "LaN, LaN at 2.6 Å", "on_the_relaxed_bare_face": "each element's outermost atom lies at a depth of 0.0 Å for La and 0.2 Å for N", "hse06_gap_eV": 0.61, "r2scan_rvv10_gap_without_spin_orbit_coupling_eV": 0.13, "spin_orbit_coupling_included": true, "bare_ionisation_energy_eV": 3.38, "bare_electron_affinity_eV": 2.77}, "film": {"formula": "AuSn", "space_group": "P6_3/mmc", "lattice_lengths_A": [4.334, 4.334, 5.586], "face": "(0001)", "cells_in_the_ending": 1, "outer_planes_before_relaxing": "Au, Sn at 1.4 Å, Au at 2.8 Å", "on_the_relaxed_bare_face": "each element's outermost atom lies at a depth of 0.0 Å for Au and 0.2 Å for Sn", "note": "The lattice lengths are the unstrained crystal's, and the bare levels the strained film's.", "bare_work_function_eV": null}, "fit": "5 cells of AuSn(0001) on 6 of LaN(100), with [1-100] along [011], in 84.0 Å² and 158 atoms; the film is strained by +3.6% and −0.4% in the plane and −0.9% along its normal", "values": {"electron_barrier_eV": -0.32, "hole_barrier_eV": 0.93, "work_of_separation_J_per_m2": 1.49, "shortest_distance_across_A": 2.13, "interface_dipole_eV": null}, "standard_errors": {"electron_barrier_eV": 0.32, "hole_barrier_eV": 0.32, "interface_dipole_eV": null}, "definitions": {"electron_barrier_eV": "The substrate's conduction edge less the Fermi level.", "hole_barrier_eV": "The Fermi level less the substrate's valence edge.", "work_of_separation_J_per_m2": "The energy to part the interface into two relaxed slabs, with the film still strained.", "shortest_distance_across_A": "The shortest distance between an atom of the substrate and one of the film.", "interface_dipole_eV": "How far joining raises the film's levels against the substrate's, from where a common vacuum level puts them.", "standard_errors": "Rough allowances for tied endings, a field in a slab, charge in r²SCAN's bands or a semimetal's gap on the k-mesh. They aren't statistical, and leave out the method's own error."}, "search": ["the learned potential PET-MAD, with D3's dispersion, relaxed 32 placings of 2 pairs of endings, and has a work of separation of 1.88 J/m² for this one, against its own bare slabs", "LaN ends, before relaxing and in one cell of its face, in LaN, LaN at 2.6 Å", "AuSn ends, before relaxing and in one cell of its face, in Au, Sn at 1.4 Å, Au at 2.8 Å"], "other_endings": ["with AuSn ending in Sn, Au at 1.4 Å, Sn at 2.8 Å, the search's own cells rank 0.61 J/m² behind in the same DFT, and that pair was taken no further"], "bonding": "shortest distance across 2.13 Å (Au–N, the film's atom first); contacts within 1.17 times their covalent radii and 0.7 Å of both atoms' shortest: Au–N 6.0 per nm² at 2.13–2.17 Å, Sn–La 4.8 per nm² at 3.45–3.69 Å", "structure": {"cell_A": [[-7.481, 0.0, 0.0], [-3.741, -11.222, 0.0], [0.0, 0.0, 50.4]], "symbols": "La N La N La N La N La N La N La N La N La N La N La N La N La N La N La N La N La N La N La N La N La N La N La N La N La N La N La N La N La N La N La N La N La N La N La N La N La N La N La N La N La N La N La N La N La N La N La N La N La N La N La N La N La N La N Sn Au Sn Au Sn Au Sn Au Sn Au Sn Au Sn Au Sn Au Sn Au Sn Au Sn Au Sn Au Sn Au Sn Au Sn Au Sn Au Sn Au Sn Au Sn Au Sn Au Sn Au Sn Au Sn Au Sn Au Sn Au", "substrate_atoms": 108, "positions_from_the_learned_potential_A": [[-7.48, -7.48, 7.68], [-5.62, -5.62, 7.78], [-5.61, -5.61, 10.21], [-7.48, -7.48, 10.13], [-7.48, -7.48, 12.81], [-5.61, -5.61, 12.81], [-5.61, -5.61, 15.45], [-7.48, -7.48, 15.45], [-7.48, -7.48, 18.1], [-5.61, -5.61, 18.1], [-5.61, -5.61, 20.74], [-7.48, -7.48, 20.74], [-7.48, -7.48, 23.39], [-5.61, -5.61, 23.39], [-5.6, -5.6, 25.97], [-7.48, -7.49, 26.05], [-7.49, -7.5, 28.52], [-5.6, -5.62, 28.4], [-7.48, -3.74, 7.68], [-5.62, -1.88, 7.78], [-5.61, -1.87, 10.21], [-7.48, -3.74, 10.13], [-7.48, -3.74, 12.81], [-5.61, -1.87, 12.81], [-5.61, -1.87, 15.45], [-7.48, -3.74, 15.45], [-7.48, -3.74, 18.1], [-5.61, -1.87, 18.1], [-5.61, -1.87, 20.74], [-7.48, -3.74, 20.74], [-7.48, -3.74, 23.39], [-5.61, -1.87, 23.39], [-5.6, -1.87, 25.94], [-7.47, -3.74, 26.01], [-7.51, -3.69, 28.47], [-5.61, -1.87, 28.38], [-3.74, -7.48, 7.68], [-1.88, -5.62, 7.78], [-9.35, -5.61, 10.21], [-3.74, -7.48, 10.13], [-3.74, -7.48, 12.81], [-1.87, -5.61, 12.81], [-9.35, -5.61, 15.45], [-3.74, -7.48, 15.45], [-3.74, -7.48, 18.1], [-1.87, -5.61, 18.1], [-9.35, -5.61, 20.74], [-3.74, -7.48, 20.74], [-3.74, -7.48, 23.39], [-9.35, -5.61, 23.39], [-1.87, -5.61, 25.95], [-3.74, -7.48, 26.05], [-3.74, -7.47, 28.52], [-9.32, -5.6, 28.39], [-3.74, -3.74, 7.68], [-1.88, -1.88, 7.78], [-1.87, -1.87, 10.21], [-3.74, -3.74, 10.13], [-3.74, -3.74, 12.81], [-1.87, -1.87, 12.81], [-1.87, -1.87, 15.45], [-3.74, -3.74, 15.45], [-3.74, -3.74, 18.1], [-1.87, -1.87, 18.1], [-1.87, -1.87, 20.74], [-3.74, -3.74, 20.74], [-3.74, -3.74, 23.39], [-1.87, -1.87, 23.39], [-1.89, -1.87, 25.92], [-3.75, -3.74, 26.06], [-3.71, -3.67, 28.56], [-1.9, -1.88, 28.34], [-7.48, -11.22, 7.68], [-5.62, -9.36, 7.78], [-5.61, -9.35, 10.21], [-7.48, -11.22, 10.13], [-7.48, -11.22, 12.81], [-5.61, -9.35, 12.81], [-5.61, -9.35, 15.45], [-3.74, 0.0, 15.45], [-3.74, 0.0, 18.1], [-5.61, -9.35, 18.1], [-5.61, -9.35, 20.74], [-3.74, 0.0, 20.74], [-3.74, 0.0, 23.39], [-5.61, -9.35, 23.39], [-5.61, -9.35, 25.95], [-7.48, -11.22, 26.06], [-3.71, -0.07, 28.55], [-5.57, -9.36, 28.39], [-11.22, -11.22, 7.68], [-9.36, -9.36, 7.78], [-9.35, -9.35, 10.21], [-3.74, -11.22, 10.13], [-11.22, -11.22, 12.81], [-9.35, -9.35, 12.81], [-9.35, -9.35, 15.45], [0.0, 0.0, 15.45], [0.0, 0.0, 18.1], [-9.35, -9.35, 18.1], [-9.35, -9.35, 20.74], [-11.22, -11.22, 20.74], [0.0, 0.0, 23.39], [-9.35, -9.35, 23.39], [-9.34, -9.36, 25.97], [-11.21, -11.22, 26.01], [-0.03, -0.05, 28.47], [-9.34, -9.34, 28.4], [-7.21, -4.11, 42.72], [-6.0, -1.87, 41.61], [-1.07, -1.87, 40.17], [-6.02, -1.87, 38.76], [-7.22, -4.12, 37.37], [-6.01, -1.87, 35.98], [-1.11, -1.87, 34.58], [-5.96, -1.86, 33.27], [-7.28, -3.94, 31.98], [-5.76, -1.87, 30.56], [-3.47, -6.36, 42.72], [-2.26, -4.11, 41.61], [-4.81, -4.11, 40.17], [-2.28, -4.12, 38.76], [-3.48, -6.36, 37.37], [-2.27, -4.12, 35.98], [-4.76, -4.09, 34.61], [-2.34, -4.19, 33.1], [-3.6, -6.58, 32.17], [-1.84, -5.33, 30.55], [-10.95, -10.84, 42.72], [-9.74, -8.6, 41.61], [-4.81, -8.6, 40.17], [-9.76, -8.6, 38.76], [-10.96, -10.85, 37.37], [-9.75, -8.6, 35.98], [-4.86, -8.6, 34.66], [-9.87, -8.78, 33.24], [-11.02, -11.01, 31.98], [-9.46, -9.22, 30.54], [-7.21, -8.6, 42.72], [-6.0, -6.35, 41.61], [-8.55, -6.36, 40.17], [-6.02, -6.36, 38.76], [-7.22, -8.61, 37.37], [-6.01, -6.36, 35.98], [-8.6, -6.35, 34.67], [-6.13, -6.16, 33.25], [-7.34, -8.37, 32.17], [-5.72, -5.75, 30.55], [-3.47, -1.87, 42.72], [-6.0, -10.84, 41.61], [-8.55, -10.85, 40.17], [-6.02, -10.85, 38.76], [-3.48, -1.87, 37.37], [-6.01, -10.85, 35.98], [-8.5, -10.86, 34.61], [-6.08, -10.76, 33.1], [-3.38, -1.86, 32.0], [-5.59, -9.64, 30.54]], "relaxed_positions_A": [[-7.48, -7.48, 7.68], [-5.62, -5.62, 7.78], [-5.61, -5.61, 10.21], [-7.48, -7.48, 10.13], [-7.48, -7.48, 12.81], [-5.61, -5.61, 12.81], [-5.61, -5.61, 15.45], [-7.48, -7.48, 15.45], [-7.48, -7.48, 18.1], [-5.61, -5.61, 18.1], [-5.61, -5.61, 20.74], [-7.48, -7.48, 20.74], [-7.48, -7.48, 23.39], [-5.61, -5.61, 23.39], [-5.6, -5.6, 26.05], [-7.49, -7.49, 26.12], [-7.49, -7.48, 28.65], [-5.62, -5.62, 28.49], [-7.48, -3.74, 7.68], [-5.62, -1.88, 7.78], [-5.61, -1.87, 10.21], [-7.48, -3.74, 10.13], [-7.48, -3.74, 12.81], [-5.61, -1.87, 12.81], [-5.61, -1.87, 15.45], [-7.48, -3.74, 15.45], [-7.48, -3.74, 18.1], [-5.61, -1.87, 18.1], [-5.61, -1.87, 20.74], [-7.48, -3.74, 20.74], [-7.48, -3.74, 23.39], [-5.61, -1.87, 23.39], [-5.6, -1.87, 26.02], [-7.47, -3.75, 26.06], [-7.51, -3.68, 28.58], [-5.64, -1.87, 28.47], [-3.74, -7.48, 7.68], [-1.88, -5.62, 7.78], [-9.35, -5.61, 10.21], [-3.74, -7.48, 10.13], [-3.74, -7.48, 12.81], [-1.87, -5.61, 12.81], [-9.35, -5.61, 15.45], [-3.74, -7.48, 15.45], [-3.74, -7.48, 18.1], [-1.87, -5.61, 18.1], [-9.35, -5.61, 20.74], [-3.74, -7.48, 20.74], [-3.74, -7.48, 23.39], [-9.35, -5.61, 23.39], [-1.88, -5.62, 26.03], [-3.75, -7.47, 26.11], [-3.75, -7.47, 28.65], [-9.34, -5.6, 28.46], [-3.74, -3.74, 7.68], [-1.88, -1.88, 7.78], [-1.87, -1.87, 10.21], [-3.74, -3.74, 10.13], [-3.74, -3.74, 12.81], [-1.87, -1.87, 12.81], [-1.87, -1.87, 15.45], [-3.74, -3.74, 15.45], [-3.74, -3.74, 18.1], [-1.87, -1.87, 18.1], [-1.87, -1.87, 20.74], [-3.74, -3.74, 20.74], [-3.74, -3.74, 23.39], [-1.87, -1.87, 23.39], [-1.89, -1.87, 25.99], [-3.76, -3.74, 26.11], [-3.7, -3.67, 28.68], [-1.93, -1.87, 28.37], [-7.48, -11.22, 7.68], [-5.62, -9.36, 7.78], [-5.61, -9.35, 10.21], [-7.48, -11.22, 10.13], [-7.48, -11.22, 12.81], [-5.61, -9.35, 12.81], [-5.61, -9.35, 15.45], [-3.74, 0.0, 15.45], [-3.74, 0.0, 18.1], [-5.61, -9.35, 18.1], [-5.61, -9.35, 20.74], [-3.74, 0.0, 20.74], [-3.74, 0.0, 23.39], [-5.61, -9.35, 23.39], [-5.62, -9.34, 26.04], [-7.5, -11.22, 26.11], [-3.7, -0.06, 28.68], [-5.59, -9.36, 28.47], [-11.22, -11.22, 7.68], [-9.36, -9.36, 7.78], [-9.35, -9.35, 10.21], [-3.74, -11.22, 10.13], [-11.22, -11.22, 12.81], [-9.35, -9.35, 12.81], [-9.35, -9.35, 15.45], [0.0, 0.0, 15.45], [0.0, 0.0, 18.1], [-9.35, -9.35, 18.1], [-9.35, -9.35, 20.74], [-11.22, -11.22, 20.74], [0.0, 0.0, 23.39], [-9.35, -9.35, 23.39], [-9.35, -9.36, 26.05], [-11.21, -11.21, 26.06], [-0.03, -0.04, 28.58], [-9.37, -9.35, 28.48], [-7.16, -4.13, 42.81], [-5.96, -1.88, 41.7], [-1.02, -1.89, 40.27], [-5.98, -1.89, 38.86], [-7.18, -4.14, 37.46], [-5.97, -1.89, 36.08], [-1.06, -1.9, 34.67], [-5.96, -1.88, 33.35], [-7.3, -3.93, 32.02], [-5.7, -1.85, 30.62], [-3.42, -6.37, 42.81], [-2.22, -4.13, 41.7], [-4.76, -4.13, 40.27], [-2.24, -4.13, 38.86], [-3.44, -6.38, 37.46], [-2.23, -4.14, 36.08], [-4.71, -4.12, 34.68], [-2.32, -4.24, 33.19], [-3.6, -6.62, 32.23], [-1.82, -5.35, 30.62], [-10.91, -10.86, 42.81], [-9.7, -8.62, 41.7], [-4.76, -8.62, 40.27], [-9.72, -8.62, 38.86], [-10.92, -10.87, 37.46], [-9.71, -8.62, 36.08], [-4.8, -8.63, 34.76], [-9.88, -8.84, 33.32], [-11.03, -11.03, 32.02], [-9.4, -9.22, 30.61], [-7.16, -8.62, 42.81], [-5.96, -6.37, 41.7], [-8.51, -6.38, 40.27], [-5.98, -6.38, 38.86], [-7.18, -8.62, 37.46], [-5.97, -6.38, 36.08], [-8.54, -6.4, 34.77], [-6.14, -6.13, 33.31], [-7.35, -8.34, 32.24], [-5.68, -5.71, 30.62], [-3.42, -1.89, 42.81], [-5.96, -10.86, 41.7], [-8.51, -10.87, 40.27], [-5.98, -10.87, 38.86], [-3.44, -1.89, 37.46], [-5.97, -10.87, 36.08], [-8.45, -10.9, 34.7], [-6.07, -10.73, 33.18], [-3.36, -1.87, 32.11], [-5.58, -9.61, 30.62]], "largest_force_eV_per_A": 0.024}, "notes_on_the_results": {"warnings": ["The Fermi level has reached r²SCAN's own conduction band, whose carriers hold it back, so the barriers are less sure. The edges are read just behind the relaxed atoms.", "A negative barrier's size isn't reliable, since the edges were corrected after the charge had settled, and the k-mesh misses the band's extremum. It means that there is little or no barrier, and that the other is about the gap.", "The joined cell has rearranged, moving an atom of Au in AuSn by 1.3 Å, and another search could end elsewhere.", "Alone, the slab of AuSn has rearranged, moving an atom of Au by 3.0 Å. Its bare levels are that slab's, and the work is measured against it.", "The joined cell is the search's own, and wasn't started again from the lower bare film, so it may not be the lowest. A lower one would have a higher work, and could have another line-up and dipole.", "The comparison with measurements had each search's own bare slabs and joined cell, so it doesn't test a work that is found this way.", "The comparison with measurements had no search of the whole zone, and took every spin–orbit shift from r²SCAN, so it doesn't test how the edges of LaN are found here."], "why_null": "Values of bare_work_function_eV and interface_dipole_eV that aren't known to be sound are left out."}, "run_times": ["structure search with the learned potential PET-MAD and D3 (158 atoms): 218 s on 16 vCPUs (AMD EPYC).", "r²SCAN+rVV10 potentials and edges of a bulk crystal in our DFT code (2 atoms): 3 s on 16 vCPUs (AMD EPYC).", "HSE06 band edges of a bulk crystal in our DFT code (2 atoms): 4 s on 16 vCPUs (AMD EPYC).", "r²SCAN+rVV10 relaxation of a slab in our DFT code, 5 runs (50 to 158 atoms): 43 to 438 s each on 16 vCPUs (AMD EPYC, Intel Xeon).", "r²SCAN+rVV10 single point of a slab in our DFT code, 2 runs (158 atoms): 463 to 714 s each on 60 vCPUs (AMD EPYC).", "r²SCAN+rVV10 single point of a slab in our DFT code, 3 runs (50 to 108 atoms): 130 to 364 s each on 16 vCPUs (AMD EPYC, Intel Xeon).", "r²SCAN+rVV10 relaxation of the film that starts from the table's slab in our DFT code (50 atoms): 128 s on 16 vCPUs (Intel Xeon).", "r²SCAN+rVV10 single point of the film that starts from the table's slab in our DFT code (50 atoms): 141 s on 16 vCPUs (Intel Xeon).", "HSE06 band edges of LaN, at listed points and over the zone, in our DFT code (2 atoms): 12 s on 16 vCPUs (Intel Xeon).", "HSE06 band edges of LaN over the zone, without and with spin–orbit coupling, each started from r²SCAN, in our DFT code (2 atoms): 69 s on 16 vCPUs (Intel Xeon)."]}